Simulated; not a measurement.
{"material": "P4/mmm CoPt(100) on P4mm PbTiO₃(100)", "family": "metals on semiconductors and insulators", "design": {"substrate": "PbTiO3", "film": "CoPt", "fit": 1}, "method": "One abrupt interface between two stoichiometric slabs in vacuum, at 0 K, with the film strained to the substrate. Indices are on the axes of each space group's standard setting. Each crystal was relaxed beforehand in r²SCAN+rVV10 in VASP. The learned potential PET-MAD ranked its faces and endings, and with D3 chose the arrangement, and but for magnetic metals and some other magnets set the film's thinning and inner displacements and each slab's far face, which DFT holds as they are. r²SCAN+rVV10 in our DFT code (PAW, 480 eV, dipole correction) relaxed up to 6 Å on each side of the interface, and the same atoms of each slab alone, for up to three pairs of endings. The values are those of the pair with the highest work of separation less the cost of its two cuts, which is the potential's less what the bare slabs gain in DFT. Band edges are those of the unstrained bulk crystals in HSE06, plus any spin–orbit shift from r²SCAN in VASP, lined up by the atoms' potentials in each slab's middle, and followed to the interface along any field there.", "check_against_measurements": {"summary": "The barriers were compared with published measurements on 249 pairs, whatever face was measured and with a pair's two barriers related by its measured gap, and were 0.45 eV off for electrons and 0.53 for holes (root mean square), with the largest misses on wide gaps. Their differences between two substrates under one metal beat predicting none, though for electrons only narrowly without the gaps of over 5 eV, but those between two metals on one substrate didn't: they were 0.44 eV off against 0.38, though 70% of those measured at 0.2 eV or more had the right sign. The works were compared with those of 62 pairs, mostly from liquid drops on ceramics or glass and then raised by 28% (the median by which the solid metals' calculated surface energies exceed their liquids' measured surface tensions), and were 0.76 J/m² too high on average, most of all on nitrides, SiC and diamond, and their differences were worse than predicting none (1.04 against 0.54 J/m²). The dipole is unchecked. Where two metals' barriers were calculated to differ by 0.65 eV or more, the measured difference was typically a third of that, so a ranking of metals is the calculation's, and may not hold in real contacts. The 25 electron barriers that were calculated at 0.6 eV or less, with 1.5 eV or more for holes, were 0.5 eV too low on average. About a fifth of the library was added after this comparison: most of its magnets, ordered alloys and semimetals, every crystal of over 24 atoms, and those with Pr, Nd or a noble gas. Eleven electron barriers with those metals, seven of them Cr's, were then 0.77 eV off, or 0.43 without Cr on BN, which was 2.2 eV too low. Three more were stopped unfinished.", "properties": {"electron barrier": {"bar": "missed, with an error in a change of substrate of 0.63 eV, against a bar of 0.40 and 1.31 for predicting no change", "least_change_taken_as_resolved": "0.65 eV"}, "hole barrier": {"bar": "missed, with an error in a change of substrate of 0.80 eV, against a bar of 0.40 and 1.71 for predicting no change", "least_change_taken_as_resolved": "0.8 eV"}}, "failed": {"a barrier's change between two metals on one substrate": "an error of 0.44 eV, against a bar of 0.40 and 0.38 for predicting no change", "work of separation": "an error in a change of 1.04 J/m², against a bar of 0.45 and 0.54 for predicting no change"}}, "known_limit": "Against measurements of liquid metals on crystals with a gap, this method's works of separation did worse than predicting no change. They are those of ideal, clean faces, and can be many times the measured ones, above all on diamond, SiC and nitrides.", "warnings": ["Nothing tests how far the two crystals would react in time, or whether this interface could be grown. Other faces, endings or oxygen contents can give very different values."], "substrate": {"formula": "PbTiO3", "space_group": "P4mm", "lattice_lengths_A": [3.895, 3.895, 4.133], "face": "(100)", "cells_in_the_ending": 1, "outer_planes_before_relaxing": "TiO₂, PbO at 1.9 Å", "on_the_relaxed_bare_face": "each element's outermost atom lies at a depth of 0.0 Å for O, 0.2 Å for Ti and 1.7 Å for Pb", "hse06_gap_eV": 2.86, "r2scan_rvv10_gap_without_spin_orbit_coupling_eV": 2.0, "spin_orbit_coupling_included": true, "bare_ionisation_energy_eV": 6.21, "bare_electron_affinity_eV": 3.35}, "film": {"formula": "CoPt", "space_group": "P4/mmm", "lattice_lengths_A": [2.672, 2.672, 3.711], "face": "(100)", "cells_in_the_ending": 1, "outer_planes_before_relaxing": "Co, Pt at 1.3 Å, Co at 2.7 Å", "on_the_relaxed_bare_face": "each element's outermost atom lies at a depth of 0.0 Å for Co and 0.9 Å for Pt", "note": "The lattice lengths are the unstrained crystal's, and the bare levels the strained film's.", "bare_work_function_eV": 4.66}, "fit": "3 cells of CoPt(100) on 2 of PbTiO₃(100), with [001] along [010], in 32.2 Å² and 80 atoms; the film is strained by +5.0% and +3.1% in the plane and −4.5% along its normal", "values": {"electron_barrier_eV": 0.62, "hole_barrier_eV": 2.24, "work_of_separation_J_per_m2": 1.87, "shortest_distance_across_A": 1.93, "interface_dipole_eV": 0.69}, "standard_errors": {}, "definitions": {"electron_barrier_eV": "The substrate's conduction edge less the Fermi level.", "hole_barrier_eV": "The Fermi level less the substrate's valence edge.", "work_of_separation_J_per_m2": "The energy to part the interface into two relaxed slabs, with the film still strained.", "shortest_distance_across_A": "The shortest distance between an atom of the substrate and one of the film.", "interface_dipole_eV": "How far joining raises the film's levels against the substrate's, from where a common vacuum level puts them."}, "search": ["the learned potential PET-MAD, with D3's dispersion, relaxed 32 placings of 4 pairs of endings, and has a work of separation of 2.35 J/m² for this one", "PbTiO₃ ends, before relaxing and in one cell of its face, in TiO₂, PbO at 1.9 Å", "CoPt ends, before relaxing and in one cell of its face, in Co, Pt at 1.3 Å, Co at 2.7 Å", "CoPt's (100) is (110) on the fcc-like axes that are often used for it", "the potential has no spin, and was given Ni in place of Co", "in the search, ferromagnetic CoPt kept its bulk's structure throughout"], "other_endings": ["in the same DFT with PbTiO₃ ending in PbO, TiO₂ at 1.9 Å, which ranks 0.47 J/m² behind: electron barrier 0.81 eV, hole barrier 2.04 eV, dipole +1.57 eV and work of separation 1.42 J/m², with a bare ionisation energy of 5.13 eV for PbTiO₃ and Co–O nearest across (its joined cell's furthest atom, of Co, moved 0.42 Å)", "in the same DFT with CoPt ending in Pt, Co at 1.3 Å, Pt at 2.7 Å, which ranks 0.74 J/m² behind: electron barrier 0.86 eV, hole barrier 1.99 eV, dipole +0.55 eV and work of separation 1.63 J/m², with a bare work function of 4.76 eV for CoPt and Pt–O nearest across (its joined cell's furthest atom, of Pt, moved 0.35 Å)"], "bonding": "shortest distance across 1.93 Å (Co–O, the film's atom first); contacts within 1.17 times their covalent radii and 0.7 Å of both atoms' shortest: Co–O 9.3 per nm² at 1.93–2.15 Å, Co–Ti 6.2 per nm² at 2.62–2.83 Å, Pt–Ti 9.3 per nm² at 2.82–3.23 Å", "structure": {"cell_A": [[3.895, 0.0, 0.0], [0.0, 8.266, 0.0], [0.0, 0.0, 44.8]], "symbols": "Pb O Ti O O Pb O Ti O O Pb O Ti O O Pb O Ti O O Pb O Ti O O Pb O Ti O O Pb O Ti O O Pb O Ti O O Pb O Ti O O Pb O Ti O O Pt Co Pt Co Pt Co Pt Co Pt Co Pt Co Pt Co Pt Co Pt Co Pt Co Pt Co Pt Co Pt Co Pt Co Pt Co", "substrate_atoms": 50, "positions_from_the_learned_potential_A": [[0.01, 8.09, 7.09], [1.95, 2.58, 7.08], [1.95, 2.21, 8.93], [1.94, 0.44, 8.94], [3.89, 2.58, 8.96], [0.01, 8.25, 10.96], [1.94, 2.56, 10.93], [1.95, 2.23, 12.87], [1.95, 0.44, 12.87], [0.0, 2.54, 12.87], [0.0, 0.02, 14.81], [1.95, 2.54, 14.81], [1.95, 2.23, 16.76], [1.95, 0.44, 16.76], [0.0, 2.54, 16.76], [0.0, 0.02, 18.71], [1.95, 2.54, 18.71], [1.94, 2.22, 20.66], [1.96, 0.44, 20.62], [0.01, 2.53, 20.64], [3.81, 0.06, 22.58], [1.97, 2.39, 22.6], [1.96, 2.27, 24.55], [2.2, 0.47, 24.73], [0.04, 2.61, 24.52], [0.01, 3.96, 7.09], [1.95, 6.71, 7.08], [1.95, 6.35, 8.93], [1.94, 4.57, 8.94], [3.89, 6.71, 8.96], [0.01, 4.12, 10.96], [1.94, 6.69, 10.93], [1.95, 6.36, 12.87], [1.95, 4.58, 12.87], [0.0, 6.68, 12.87], [0.0, 4.15, 14.81], [1.95, 6.68, 14.81], [1.95, 6.36, 16.76], [1.95, 4.58, 16.76], [0.0, 6.68, 16.76], [0.0, 4.15, 18.71], [1.95, 6.68, 18.71], [1.93, 6.38, 20.64], [1.94, 4.6, 20.68], [3.89, 6.69, 20.66], [3.88, 4.19, 22.62], [1.95, 6.77, 22.59], [1.89, 6.29, 24.49], [1.94, 4.53, 24.27], [3.88, 6.54, 24.48], [1.61, 7.39, 37.72], [3.56, 6.01, 36.44], [1.61, 7.39, 35.17], [3.56, 6.01, 33.89], [1.61, 7.39, 32.61], [3.56, 6.01, 31.34], [1.61, 7.39, 30.06], [3.56, 6.01, 28.78], [1.61, 7.39, 27.51], [3.56, 6.01, 26.23], [1.61, 1.88, 37.72], [3.56, 0.5, 36.44], [1.61, 1.88, 35.17], [3.56, 0.5, 33.89], [1.61, 1.88, 32.61], [3.56, 0.5, 31.34], [1.61, 1.88, 30.06], [3.56, 0.5, 28.78], [1.61, 1.88, 27.51], [3.56, 0.5, 26.23], [1.61, 4.64, 37.72], [3.56, 3.26, 36.44], [1.61, 4.64, 35.17], [3.56, 3.26, 33.89], [1.61, 4.64, 32.61], [3.56, 3.26, 31.34], [1.61, 4.64, 30.06], [3.56, 3.26, 28.78], [1.61, 4.64, 27.51], [3.56, 3.26, 26.23]], "relaxed_positions_A": [[0.01, 8.09, 7.09], [1.95, 2.58, 7.08], [1.95, 2.21, 8.93], [1.94, 0.44, 8.94], [3.89, 2.58, 8.96], [0.01, 8.25, 10.96], [1.94, 2.56, 10.93], [1.95, 2.23, 12.87], [1.95, 0.44, 12.87], [0.0, 2.54, 12.87], [0.0, 0.02, 14.81], [1.95, 2.54, 14.81], [1.95, 2.23, 16.76], [1.95, 0.44, 16.76], [0.0, 2.54, 16.76], [0.0, 0.02, 18.71], [1.95, 2.54, 18.71], [1.94, 2.22, 20.65], [1.95, 0.44, 20.65], [-0.0, 2.55, 20.65], [3.87, 0.0, 22.64], [1.94, 2.51, 22.6], [1.93, 2.26, 24.52], [2.0, 0.48, 24.51], [-0.01, 2.5, 24.74], [0.01, 3.96, 7.09], [1.95, 6.71, 7.08], [1.95, 6.35, 8.93], [1.94, 4.57, 8.94], [3.89, 6.71, 8.96], [0.01, 4.12, 10.96], [1.94, 6.69, 10.93], [1.95, 6.36, 12.87], [1.95, 4.58, 12.87], [0.0, 6.68, 12.87], [0.0, 4.15, 14.81], [1.95, 6.68, 14.81], [1.95, 6.36, 16.76], [1.95, 4.58, 16.76], [0.0, 6.68, 16.76], [0.0, 4.15, 18.71], [1.95, 6.68, 18.71], [1.94, 6.38, 20.66], [1.95, 4.59, 20.68], [3.9, 6.67, 20.66], [3.87, 4.22, 22.54], [1.96, 6.68, 22.59], [1.96, 6.27, 24.56], [1.99, 4.49, 24.4], [3.91, 6.59, 24.48], [1.83, 7.62, 37.71], [3.77, 6.24, 36.44], [1.83, 7.62, 35.16], [3.77, 6.24, 33.88], [1.83, 7.62, 32.61], [3.77, 6.24, 31.33], [1.83, 7.66, 29.99], [3.78, 6.35, 28.78], [1.84, 7.93, 27.32], [3.79, 6.57, 26.4], [1.83, 2.11, 37.71], [3.77, 0.73, 36.44], [1.83, 2.11, 35.16], [3.77, 0.73, 33.88], [1.83, 2.11, 32.61], [3.77, 0.73, 31.33], [1.83, 2.14, 29.99], [3.78, 0.89, 28.76], [1.84, 2.42, 27.34], [3.77, 0.97, 26.24], [1.83, 4.87, 37.71], [3.77, 3.49, 36.44], [1.83, 4.87, 35.16], [3.77, 3.49, 33.88], [1.83, 4.87, 32.61], [3.77, 3.49, 31.33], [1.83, 4.9, 29.99], [3.78, 3.62, 28.75], [1.84, 5.17, 27.34], [3.78, 3.87, 26.27]], "largest_force_eV_per_A": 0.063}, "run_times": ["structure search with the learned potential PET-MAD and D3 (80 atoms): 213 s on 16 vCPUs (AMD EPYC).", "r²SCAN+rVV10 potentials and edges of a bulk crystal in our DFT code (5 atoms): 4 s on 16 vCPUs (AMD EPYC).", "HSE06 band edges of a bulk crystal in our DFT code (5 atoms): 10 s on 16 vCPUs (AMD EPYC).", "r²SCAN+rVV10 relaxation of a slab in our DFT code, 8 runs (30 to 80 atoms): 65 to 2,587 s each on 16 vCPUs (Intel Xeon).", "r²SCAN+rVV10 single point of a slab in our DFT code, 7 runs (30 to 80 atoms): 70 to 2,961 s each on 16 vCPUs (Intel Xeon)."]}